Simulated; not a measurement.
{"what": "One Ar atom of 35 eV hits GaN(0001), with three Cl for every four top Ga atoms, along the normal, as an ion from a plasma would", "aimed_at": "a point 0.1 Å from the middle of the widest gap between the top atoms", "series": "Other records change one of the energy, the projectile, the angle, the aim and the surface.", "method": "Born–Oppenheimer dynamics on r²SCAN forces from plane-wave PAW DFT in VASP, at a cutoff of 400 eV, with the PAW files N_GW_new, Ga_d_GW, H_GW, Cl_h and Ar_GW, the Γ point, Gaussian smearing of 0.08 eV and no dipole correction. Our script moved the atoms by velocity Verlet, with a varying time step. The slab was relaxed in r²SCAN, to forces of 0.03 eV/Å, and starts at rest, with no thermal or zero-point motion. The Ar arrives as a neutral atom with 35 eV far from the surface, and stands for an ion that has been neutralised on its way in. The atoms at the slab's back are on weak springs, with friction and a mass of at least 16 daltons, so that they take up the shock as a deep solid would. Atoms over 4.1 Å to the side of the first contact have a weaker friction, which takes up what would have spread sideways, unless the projectile has touched them or they're off their sites. Spin-polarised states are tried as atoms come loose. They're also tried every 70 steps while a bond is broken. From 524 fs on, up to 32 more trials come every four steps while a recoil of B, C, N, O, S, Se, Mo or W that has been torn from its bonds has no moment, or has come back with a high spin (when a lower one is tried), and up to 20 of them every ten steps while a bond is broken and there's no spin. A torn recoil counts as loose. If a trial's state is lower, and the atom or group that gains the moment is loose, that gets the difference back as motion, having been pulled back by too high a state. Otherwise the difference is lost. Whatever comes clear of the slab is taken out of the cell, and its energy is corrected for the rest of its way by calculating it and the slab apart. The run ends 60 fs after the last atom had 1 eV or was on its way out, or at a limit of time or steps. It goes on for up to 510 fs after the hardest collision while a halogen, or a projectile heavier than He, is driven in and most of the energy is potential, since it may then rebound. This one first stopped at 401 fs, and was continued in case a displaced atom had been slow only at its turning point. If a bond has changed, an atom other than H is over 2 Å from its place, or the slab has gained or lost an atom, it's then relaxed with its back held, which is a sudden quench.", "surface": "The slab was cut from the bulk crystal, with 4 bilayers, and H on three in four of the back's N atoms, which fills its bands. The lowest 2 bilayers and those H are held. The best arrangements from annealing with the learned potential PET-MAD-S were at most 0.01 eV lower in DFT. The slab is undoped, so the field of the crystal's spontaneous polarisation isn't screened by carriers. In the pattern that was calculated for this cell, two Cl in three lean into uneven bridges. For this impact it was thickened by 5.1 Å of its crystal. The cell is Ga₇₂Cl₉N₇₂H₉, over 105 Å², and 16.7 Å thick. Here only 33 atoms count as its back, and the rest are free.", "known_errors": "This is one trajectory, and no yield or mean. The first collision changes smoothly with the aim and the energy, but what leaves and what damage stays can change wholly with a shift of a few tenths of an Å, as a real surface's vibrations would bring. The surface is undamaged, where one under a plasma is soon disordered. The electrons stay in their ground state, so an ion's neutralisation energy and any heating of the electrons are left out. Along the part of its path that lies no more than 1 Å outside the slab, Lindhard and Scharff's formula puts the projectile's loss to them at 2.7 eV (8% of its energy), which is only a rough guide for so slow an atom, and ignores the slab's gap, which should lessen it. The usual cells' sizes and frictions were tested with the learned potential NEP89 and a ZBL repulsion, on 780 impacts of Ar at 25 to 75 eV on 13 surfaces, against cells of about 800 to 1,500 atoms, which for the amorphous ones were wider but no deeper. The projectile's fate was the same in 97%, and the energy that it kept differed by a mean 0.4% of the impact's. Where either cell lost an atom off its top, both lost as many in about 70%. The counts of broken bonds differed by 28% of their mean. This sort of impact hasn't been checked against measurements.", "depths": "Depths count down from the host's top, which is the highest atom of its own elements in the slab at rest, outside any loose molecule, and are negative above that. Bonds are judged by distance.", "first_atoms_near_the_line_of_flight_in_r²SCAN": [{"atom": "Ga", "depth_Å": 0.12, "off_the_line_by_Å": 0.89, "bonded_to": "1 Cl and 3 N", "its_shortest_bond_Å": 1.93, "Bader_charge_e": 1.62}, {"atom": "N", "depth_Å": 0.74, "off_the_line_by_Å": 0.96, "bonded_to": "4 Ga", "its_shortest_bond_Å": 1.94, "Bader_charge_e": -1.57}, {"atom": "Ga", "depth_Å": 2.69, "off_the_line_by_Å": 1.03, "bonded_to": "4 N", "its_shortest_bond_Å": 1.94, "Bader_charge_e": 1.6}, {"atom": "N", "depth_Å": 3.35, "off_the_line_by_Å": 0.81, "bonded_to": "4 Ga", "its_shortest_bond_Å": 1.94, "Bader_charge_e": -1.61}], "outcome_in_r²SCAN": "The Ar is reflected, and keeps 2.59 eV (7.4% of its energy). Nothing else leaves within 544 fs. Once relaxed, atoms of the slab that have moved by over 1 Å: 7 Cl (the deepest began 1.8 Å above the host's top). The furthest move is 1.80 Å. Bonds between its remaining atoms that are broken: 4 Ga–Cl. New ones: 4 Ga–Cl (2.34 to 2.79 Å). That is only a rearrangement, within 0.2 eV of the untouched slab's energy.", "the_trajectory_in_r²SCAN": {"fs": 544, "steps": 225, "the_projectile's_greatest_depth_Å": -0.5, "its_closest_approaches_Å": {"Cl": 2.26, "Ga": 1.54, "N": 1.84}, "what_came_clear": [{"what": "Ar", "through": "the top", "clear_after_fs": 219, "kinetic_energy_far_away_eV": 2.59, "degrees_from_the_normal": 18, "turned_by_degrees": 162, "cost_of_the_rest_of_its_way_when_taken_out_eV": 0.02}], "greatest_kinetic_energy_of_one_of_the_slab's_atoms_eV": {"N": {"in_the_trajectory": 3.08, "from_a_head-on_collision_of_two_free_atoms": 26.91}, "Ga": {"in_the_trajectory": 9.05, "from_a_head-on_collision_of_two_free_atoms": 32.42}, "Cl": {"in_the_trajectory": 1.34, "from_a_head-on_collision_of_two_free_atoms": 34.88}}, "where_the_energy_is_at_the_end_eV": {"the_motion_of_all_that_left": 2.59, "the_motion_of_all_that_stayed": 7.5, "potential_energy": 12.43, "taken_up_by_friction": 13.09, "lost_by_the_total's_error": -0.61}, "some_steps": {"columns": ["fs", "the projectile's depth, Å", "its kinetic energy, eV", "its nearest atom, Å", "the slab's kinetic energy, eV", "the potential energy, eV"], "rows": [[1.0, -4.77, 35.03, "Cl 3.68", 0.0, -0.03], [6.0, -4.12, 34.92, "Cl 3.18", 0.0, 0.1], [11.0, -3.47, 34.19, "Cl 2.74", 0.0, 0.83], [16.1, -2.83, 32.09, "Cl 2.41", 0.07, 2.89], [21.5, -2.18, 29.09, "Cl 2.26", 0.5, 5.47], [27.0, -1.53, 26.26, "Ga 1.92", 1.61, 7.17], [33.3, -0.91, 14.05, "Ga 1.54", 4.88, 16.22], [65.0, -0.81, 2.74, "Ga 2.28", 15.8, 16.52], [123.8, -2.45, 2.16, "Cl 2.67", 9.18, 22.89], [181.5, -4.27, 2.59, "Cl 3.43", 13.56, 16.73], [219.3, -5.55, 2.61, "Cl 4.12", 15.33, 13.3], [260.6, null, null, null, 13.02, 14.12], [512.9, null, null, null, 8.3, 12.35]]}}, "the_hardest_collision": {"about": "The step with the greatest force on the projectile, before anything had left. Its potential energy counts from the slab at rest and the projectile far away, and is a single point in each method on r²SCAN's structures.", "fs": 33.3, "depth_Å": -0.91, "nearest_atom": "Ga", "distance_Å": 1.54, "r²SCAN_force_eV_per_Å": 45.4, "the_projectile's_kinetic_energy_eV": 14.05, "potential_energy_eV": {"r²SCAN": 16.22, "r²SCAN+rVV10": 15.96, "PBEsol": 15.24, "RPBE": 17.11}, "the_methods'_spread": "1.87 eV, which is 5% of the impact's energy"}, "afterwards": {"about": "The slab was relaxed in r²SCAN to forces of 0.05 eV/Å, which can leave a few tenths of an eV of strain. The lasting energy is that of this slab, and of each atom or group that was taken out, relaxed and at rest, over the untouched slab's and the free projectile's. The other methods' are single points on r²SCAN's structures.", "lasting_energy_eV (negative is downhill)": {"r²SCAN": 0.01, "r²SCAN+rVV10": 0.01, "PBEsol": 0.03, "RPBE": 0.01}, "methods_on_its_sign": "too near zero to tell", "starting_places_with_no_like_atom_within_1_Å": "7 Cl", "the_furthest_moves_of_over_1_Å": ["Cl from -1.01 -2.13 1.84 to 0.57 -1.28 1.89", "Cl from 1.25 1.77 1.80 to 2.74 1.94 2.11", "Cl from -4.78 -2.43 2.10 to -3.88 -1.24 1.77", "Cl from 3.40 4.23 1.84 to 3.48 5.44 2.10", "Cl from 2.81 -1.25 2.10 to 3.87 -1.74 1.88", "Cl from -1.10 4.23 1.80 to 0.03 4.31 2.09", "Cl from -5.45 1.12 2.10 to -4.80 2.02 1.83"]}, "starting_structure": {"about": "36 atoms at and beneath the first contact, relaxed in r²SCAN. All places are in Cartesian Å, with x and y from the aim, and z from the host's top. The line of flight crosses x = y = 0 at z = 0.00.", "cell": [[-5.503, 9.531, 0.0], [-11.006, 0.0, 0.0], [0.0, 0.0, 30.7]], "r²SCAN_gap_on_these_k-points_eV": 2.55, "atoms": ["Cl 2.81 -1.25 2.10", "Cl -1.01 -2.13 1.84", "Cl 1.25 1.77 1.80", "Cl -2.06 0.97 1.80", "Cl -1.10 4.23 1.80", "Ga -2.39 -0.83 0.00", "Ga 2.96 2.38 0.00", "Ga 3.00 -4.12 -0.01", "Ga 3.02 -0.90 -0.04", "Ga 0.21 -2.44 -0.09", "Ga -2.46 -4.08 -0.09", "Ga 0.35 0.82 -0.12", "Ga 0.17 3.94 -0.12", "Ga -2.45 2.21 -0.13", "N 2.07 -2.51 -0.66", "N -3.32 -2.44 -0.66", "N 4.86 -0.85 -0.68", "N 2.00 3.92 -0.73", "N -0.58 -0.77 -0.74", "N 2.19 0.72 -0.75", "N -3.45 0.67 -0.75", "N -0.64 -4.03 -0.77", "N -0.65 2.32 -0.79", "Ga 2.10 -2.45 -2.64", "Ga -3.37 -2.43 -2.64", "Ga 2.14 0.73 -2.68", "Ga -0.63 -0.82 -2.69", "Ga -3.41 0.72 -2.69", "Ga -0.64 -4.03 -2.71", "Ga -0.64 2.33 -2.74", "N 3.03 -0.87 -3.31", "N 0.28 -2.43 -3.33", "N -2.47 -0.86 -3.33", "N 3.03 2.34 -3.32", "N 0.30 0.75 -3.35", "N -2.48 2.30 -3.35"]}, "run_times": ["r²SCAN relaxation in VASP (162 atoms): 3,050 s on 32 vCPUs (AMD EPYC).", "single points of a free atom or molecule in VASP, in several spin states (r²SCAN) (1 atoms): 32 s on 16 vCPUs (AMD EPYC).", "a leg of a r²SCAN trajectory in VASP, 6 runs (163 atoms): 1,415 to 7,442 s each on 32 vCPUs (AMD EPYC, Intel Xeon).", "r²SCAN relaxation in VASP, after an impact, 2 runs (162 atoms): 5,729 to 6,696 s each on 32 vCPUs (Intel Xeon).", "single points in VASP (r²SCAN, r²SCAN+rVV10, PBEsol, RPBE), 3 runs (162 to 163 atoms): 408 to 681 s each on 32 vCPUs (AMD EPYC, Intel Xeon).", "single points of a free atom or molecule in VASP, in several spin states (r²SCAN, r²SCAN+rVV10, PBEsol, RPBE) (1 atoms): 54 s on 16 vCPUs (AMD EPYC).", "r²SCAN single point in VASP, with Bader's charges by critic2 (162 atoms): 350 s on 32 vCPUs (AMD EPYC)."]}